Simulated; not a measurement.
{"reaction": "Hf(CH3O)4 + CH3 → Hf(CH3O)3(HCHO) + CH4", "what": "Abstraction in the gas: CH3 takes H from C.", "about": "One reaction of two uncharged molecules in the gas. The first is a precursor for atomic layer or chemical vapour deposition, a fragment of one or the product of its earlier exchanges, and the other a co-reactant, etchant, by-product or radical that it may meet. Such reactions run where doses overlap, and are only analogues of those on a surface. The reaction was listed by rule, so the same pair may react faster in another way, and its molecules may never have been made. Each is taken as a monomer, though some, such as BH3 and many of Al's, dimerise. Formulas show which atoms are joined, and no multiple bonds.", "method": {"program": "PySCF 2.15.1, in Gaussian basis sets with density fitting. Elements beyond Kr have scalar-relativistic core potentials, and lighter ones no relativity.", "search": "The learned potential OrbMol-v2 searched each molecule's shapes, conformers and spins. It sought the path from random guesses with the bonds half made, and by drawing the free molecules together, and followed each saddle down on both sides. Isomers of one complex are taken to interconvert freely.", "structures": "The lowest few forms of each molecule and the lowest path's saddles were relaxed in ωB97X-D3(BJ), in def2-TZVP with def2-SVP on C and H. So were that path's intermediates, and the reactants' complex and the deepest one where the potential binds them by over 34 kJ/mol, in one whole spin. That functional also gave the harmonic vibrations (by finite differences), the dipoles, the Mayer bond orders and the Hirshfeld charges, whose free atoms are spherical, spin-restricted Hartree–Fock ones.", "energies": "Single points on those structures in def2-TZVPD, with no counterpoise correction. ωB97M-V is the main method, and each molecule has the spin that is lowest in it. Open shells are unrestricted, and so is a singlet saddle, pair's complex or molecule with a partly filled d shell, where ωB97X-D3(BJ) finds that lower. Those states were tested for stability only in that functional, from which the others start. The d⁰ molecules of Cr, Ru and Os were tested too, unless a doubt says otherwise, but are taken as open shells only where all four functionals prefer that by 8 kJ/mol or more, since exact exchange favours it. Other singlet molecules are restricted and untested. r²SCAN has no exact exchange, and usually puts barriers too low. Spin–orbit coupling is left out, but for the levels of free O, OH and halogen atoms, which are from separate first-order PBE0 runs in our DFT code.", "thermal_terms": "Ideal gases at 1 bar, of rigid rotors with unscaled harmonic vibrations, each in one conformer. The entropy of modes under about 100 cm⁻¹ is damped by Grimme's formula. All the methods share these terms.", "rates": "Transition-state theory from the free reactants over each saddle, with Eckart's tunnelling. That is in series with their meeting, as hard spheres 5 Å across, and with the products' parting, by detailed balance with such a meeting (or for a single product, with its falling apart at kT/h). They're forward rates, in the limit of high pressure, with any complex in a steady state. An error of 10 kJ/mol changes one eightfold at 300 °C. The shared entropies' error can be tenfold too, and isn't in the spread."}, "known_errors": ["Against measurements on small molecules, ωB97M-V missed three of our five marks. Its reaction enthalpies are off by 7 kJ/mol on average (8%) in 27 cases with no transition metal, which passed, and by 20 (24%) in 14 with one, which missed. Its 16 rates of abstraction are off threefold on average, which passed. Its 12 other rates are off twentyfold, and their changes between like cases by 106%, which missed. The worst are its only two of transition metals: Ti(NMe2)4 with NH3 is ten million times too slow, for no known reason, and Fe(CO)4 with H2, which changes spin, 20,000 times too fast. Its 20 activation energies are off by 7 kJ/mol (42%), which missed. In that order CCSD(T), which lacks that Ti case, is off by 6%, 16%, elevenfold, eightfold and 21%. Four more cases have no calculated rate. Nearly all the rates are of silanes and germanes, and none is of Mo, W, Ru, Rh or Ir, nor of an exchange between centres, a silylation, an addition to an oxo or a transfer of O.", "In 47 random cases with a rate, most of them small, a separate search from other random starts gave one over ten times higher in 1 (2%), by 300,000 times, and over ten times lower in 2.", "DFT refines only the potential's lowest saddle for a stage, unless that fails. "], "molecules": {"Hf(CH3O)4": {"spin": "singlet", "reacting_bonds": ["C–H 1.10 Å, order 0.98"], "charges_e": ["Hf +0.88", "C -0.03"], "dipole_D": 0.02, "symmetry_number": 12}, "CH3": {"spin": "doublet", "dipole_D": 0.0, "symmetry_number": 6}, "Hf(CH3O)3(HCHO)": {"spin": "doublet", "charges_e": ["Hf +0.89"], "dipole_D": 1.38, "symmetry_number": 1}, "CH4": {"spin": "singlet", "reacting_bonds": ["C–H 1.10 Å, order 1.00"], "dipole_D": 0.0, "symmetry_number": 12}}, "reaction_enthalpy_at_298_K_kJ_mol": {"ωB97M-V": -46.5, "PW6B95-D3(BJ)": -51.7, "PBE0-D3(BJ)": -48.3, "r²SCAN-D4": -47.0, "range": "5.2 kJ/mol, 11% of their mean size", "signs": "agree"}, "of_which_zero_point_kJ_mol": 1.2, "reaction_entropy_at_298_K_J_mol_K": 28.3, "ωB97M-V_reaction_free_energy_at_1_bar_kJ_mol": {"100 °C": -57.2, "200 °C": -60.2, "300 °C": -63.2, "400 °C": -66.2}, "paths": [{"whole_spin": "doublet", "tries": 224, "path": "The lowest found. A lower one may exist.", "stages": [{"saddle_between": "the reactants' complex and the products' complex, by descents on the potential, whose saddle is like this one", "imaginary_mode_cm-1": "1676i", "enthalpy_over_the_free_reactants_at_298_K_kJ_mol": {"ωB97M-V": 40.3, "PW6B95-D3(BJ)": 28.8, "PBE0-D3(BJ)": 24.0, "r²SCAN-D4": 23.6, "range": "16.7 kJ/mol, 57% of their mean size", "signs": "agree"}, "of_which_zero_point_kJ_mol": -1.5, "entropy_at_298_K_J_mol_K": -131.0, "parting": ["C–H 1.29 Å, order 0.60"], "forming": ["C–H 1.42 Å, order 0.46"], "charge_on_the_first_reactants_atoms_e": 0.03, "spin_on_them": 0.47, "structure_Å": "Hf 0.00 0.00 0.00; C 0.82 -2.53 -1.99; H 0.13 -2.56 -2.85; H 0.77 -3.50 -1.47; H 1.84 -2.39 -2.37; O 0.47 -1.50 -1.12; C -2.60 1.62 -1.29; H -3.43 1.66 -0.56; H -2.97 1.12 -2.21; H -2.32 2.66 -1.55; O -1.51 0.94 -0.76; C 2.58 2.08 0.29; H 2.31 3.08 -0.09; H 3.45 1.72 -0.29; H 2.88 2.18 1.35; O 1.51 1.19 0.16; C -0.68 -1.57 2.78; H 0.01 -1.42 3.63; H -0.40 -2.73 2.31; H -1.73 -1.63 3.11; O -0.48 -0.66 1.77; C -0.04 -3.89 1.56; H -0.75 -3.90 0.72; H 1.00 -3.70 1.26; H -0.15 -4.74 2.25"}], "lowest_complexes_found": [{"what": "the reactants' complex", "enthalpy_over_the_free_reactants_at_298_K_kJ_mol": {"ωB97M-V": -8.4, "PW6B95-D3(BJ)": -9.8, "PBE0-D3(BJ)": -7.5, "r²SCAN-D4": -9.6, "range": "2.3 kJ/mol, 26% of their mean size", "signs": "agree"}, "entropy_at_298_K_J_mol_K": -112.1, "parting": ["C–H 1.11 Å, order 0.97"], "forming": ["C–H 3.13 Å, order 0.00"], "other_bonds_between_the_two": ["Hf–C 3.05 Å, order 0.18"], "charge_on_the_first_reactants_atoms_e": -0.09, "spin_on_them": 0.11}]}], "rates": {"°C": [100, 200, 300, 400], "log10_rate_constant_cm3_per_molecule_and_s": {"ωB97M-V": [-18.0, -17.0, -16.2, -15.6], "PW6B95-D3(BJ)": [-16.4, -15.7, -15.2, -14.7], "PBE0-D3(BJ)": [-15.8, -15.2, -14.7, -14.3], "r²SCAN-D4": [-15.8, -15.2, -14.7, -14.3], "range": [2.2, 1.8, 1.5, 1.3]}, "ωB97M-V_log10_chance_per_collision": [-8.7, -7.8, -7.1, -6.5], "ωB97M-V_limited_at_300_°C_by": "a saddle", "ωB97M-V_tunnelling_factor_at_the_highest_saddle": [8.1, 3.4, 2.2, 1.8]}, "run_times": ["search over shapes, conformers and spins, with the learned potential OrbMol-v2, 4 runs (4 to 21 atoms): 9 to 87 s each on 4 vCPUs (AMD EPYC, Intel Xeon).", "ωB97X-D3(BJ) relaxations and vibrations, and single points in four functionals, in PySCF, 2 runs (20 to 21 atoms): 1,650 to 3,802 s each on 8 vCPUs (AMD EPYC, Intel Xeon).", "ωB97X-D3(BJ) relaxations and vibrations, and single points in four functionals, in PySCF, 2 runs (4 to 5 atoms): 15 to 17 s each on 4 vCPUs (AMD EPYC).", "search for a reaction's path, with the learned potential OrbMol-v2, 2 runs (25 atoms): 808 to 831 s each on 16 vCPUs (AMD EPYC).", "ωB97X-D3(BJ) saddle search and vibrations, and single points in four functionals, in PySCF (25 atoms): 2,881 s on 16 vCPUs (AMD EPYC).", "ωB97X-D3(BJ) relaxation of a complex, its vibrations, and single points in four functionals, in PySCF (25 atoms): 3,074 s on 16 vCPUs (AMD EPYC)."]}